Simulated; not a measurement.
{"title": "Ga (adatom) + In (top layer) → Ga (top layer) + In (adatom), on InN(10-10)", "sort": "incorporation of an adatom", "process": "epitaxy on InN from the vapour, or its doping, pretreatment or contamination", "equation": "Ga (adatom) + In (top layer) → Ga (top layer) + In (adatom)", "surface": "InN(10-10): the unreconstructed m-plane. It is clean.", "series": [{"series": "incorporation of an adatom, as the dopant changes (its sublattice: cation sites; crystal: InN; face: (10-10); cover: none)", "what_changes": "the dopant", "here": "Ga"}, {"series": "incorporation of an adatom, as the crystal changes (dopant: Ga; its sublattice: cation sites; face: (10-10); cover: none)", "what_changes": "the crystal", "here": "InN"}, {"series": "incorporation of an adatom, as the face changes (dopant: Ga; its sublattice: cation sites; crystal: InN; cover: none)", "what_changes": "the face", "here": "(10-10)"}], "method": {"slab": "The slab has 6 atomic layers, and was built at the bulk's r²SCAN+rVV10 lattice constants. Its lowest two layers are held, as is the underside's ending of H. The top's reconstruction and cover were chosen, and weren't tested against others. For this record DFT relaxed all but the 48 held atoms of the slab's 113 (GaIn₄₈N₄₈H₁₆), in a periodic cell of 14.15 by 11.41 Å at 90° (1.61 nm²) that is 22.5 Å high.", "dft": "Plane-wave PAW DFT in our DFT code, with a cutoff of 510 eV (around which the plane waves fade out), a 2×2 mesh of k-points shifted from Γ by 0.5 and 0.5 of a step, Gaussian smearing of 0.02 eV and a dipole correction. Structures were converged on r²SCAN+rVV10's own forces, to 0.03 eV/Å unless a doubt says otherwise, by our optimiser, in which a learned potential only chooses the next point. Each energy is then a single point with a search for lower electronic states, magnetic ones included. The values in HSE06-D3(BJ), rev-vdW-DF2 and RPBE are such single points on r²SCAN+rVV10's structures, and not those methods' own minima or saddles. RPBE has no dispersion term, so can put a state that dispersion binds, as it does a large adsorbed molecule, far too high.", "search": "Where a state's sites or forms were searched, that was done with the potential PET-MAD (PET-MAD-S 1.6, learned from r²SCAN without spin), with D3(BJ) added. DFT relaxed the lowest few, and its lowest is given, passing over any that were seen to have split or swapped atoms. A lower form may exist."}, "known_errors": ["This sort of energy hasn't been checked against measurements.", "On our structures, mostly of non-metals, VASP's single points repeated 133 of r²SCAN+rVV10's barriers to 0.008 eV on average (1% of their mean size), and 159 reaction energies to 0.012 eV (1%). A finer k-mesh moved such values by under 0.01 eV on average (under 1%), and by 0.17 eV at most.", "Energies are electronic ones, extrapolated to no smearing, with no zero-point, thermal or entropy terms and no spin–orbit coupling. They hold for this slab and coverage, and the slab's size wasn't varied for this case."], "values": [{"quantity": "incorporation energy", "definition": "The change in energy as an adatom of Ga and one In atom of the top layer swap roles, which is negative where that is favoured. Each adatom is in the lowest place that was found near the site, other than those in which it enters the lattice, which can be lower. No path between the two was calculated.", "eV": {"r²SCAN+rVV10": -1.19, "HSE06-D3(BJ)": -1.18, "rev-vdW-DF2": -1.18, "RPBE": -1.27}, "agreement": "The slab's 3 methods with dispersion agree on the sign, and span 0.01 eV, or 1% of r²SCAN+rVV10's value. RPBE, without dispersion, has the same sign as r²SCAN+rVV10."}], "notes": ["HSE06-D3(BJ)'s values are less sure, since the program warned of the state “Ga as an adatom” and the state “Ga in the top layer, and the In atom that it displaced as an adatom nearby” (gap may close)."], "states": {"about": "All of these are r²SCAN+rVV10's, unless a key names another method. An atom's number is its place in the cell, and a bonded neighbour is any atom within about 1.3 times the sum of the covalent radii, which at a saddle can be a mere contact. Atoms' moments are Hirshfeld's. A slab's gap and edges are those of the whole thin slab at its k-points, surface states and underside included, so they aren't the material's own. Those points omit Γ, so they can overstate even the slab's gap, and serve only to compare states. The dipole is the whole cell's, and is positive where its positive end is on top.", "each": [{"state": "Ga as an adatom", "formula": "GaIn₄₈N₄₈H₁₆", "forms_relaxed_by_dft": 2, "bonded_neighbours_Å": {"Ga113": "N14 1.89, In2 3.12, In18 3.21, In19 3.21", "In2": "N6 2.05, N23 2.15, N22 2.15, Ga113 3.12"}, "bader_charges_e": {"Ga113": 0.57, "In2": 1.33}, "moments_muB": {"cell": 0.99}, "gap_eV": {"r²SCAN+rVV10": 0.07, "HSE06-D3(BJ)": 0.17}, "band_edges_from_the_vacuum_eV": {"HSE06-D3(BJ)": {"highest_filled": -3.95, "lowest_empty": -3.78}}, "dipole_e_Å": 0.74, "positions_Å": "In2 5.31 3.01 14.67; N6 5.31 5.06 14.82; N14 5.31 -0.71 14.86; In18 3.47 -0.03 13.79; In19 7.14 -0.03 13.79; N22 3.56 2.12 13.80; N23 7.05 2.12 13.80; Ga113 5.31 0.40 16.39"}, {"state": "Ga in the top layer, and the In atom that it displaced as an adatom nearby", "formula": "GaIn₄₈N₄₈H₁₆", "forms_relaxed_by_dft": 6, "bonded_neighbours_Å": {"In113": "N14 2.39, N15 2.43", "Ga2": "N6 1.82, N22 1.91, N23 1.93"}, "bader_charges_e": {"In113": 0.62, "Ga2": 1.49}, "moments_muB": {"cell": 0.95}, "gap_eV": {"r²SCAN+rVV10": 0.05, "HSE06-D3(BJ)": 0.14}, "band_edges_from_the_vacuum_eV": {"HSE06-D3(BJ)": {"highest_filled": -3.98, "lowest_empty": -3.84}}, "dipole_e_Å": 0.68, "positions_Å": "Ga2 5.31 3.02 14.31; N6 5.31 4.80 14.66; N14 5.45 -0.68 14.93; N15 8.69 -0.67 14.90; N22 3.68 2.15 13.82; N23 6.95 2.17 13.78; In113 7.06 -0.33 16.67"}]}, "run_times": ["relaxations with the learned potential PET-MAD and D3(BJ), 2 runs (113 atoms): 108 to 158 s each on 8 vCPUs (AMD EPYC).", "r²SCAN+rVV10 relaxation in our DFT code, with the learned potential PET-MAD choosing the steps, 8 runs (113 atoms): 333 to 1,040 s each on 16 vCPUs (AMD EPYC, Intel Xeon).", "r²SCAN+rVV10 single point in our DFT code, with a search for lower electronic states, 8 runs (113 atoms): 238 to 399 s each on 16 vCPUs (AMD EPYC).", "rev-vdW-DF2 single point in our DFT code, with a search for lower electronic states, 2 runs (113 atoms): 177 to 228 s each on 16 vCPUs (AMD EPYC, Intel Xeon).", "RPBE single point in our DFT code, with a search for lower electronic states, 2 runs (113 atoms): 221 to 369 s each on 16 vCPUs (AMD EPYC).", "HSE06-D3(BJ) single point in our DFT code, with a search for lower electronic states, 2 runs (113 atoms): 23 to 25 s each on one H200."]}